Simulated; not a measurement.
{"property": "nucleation of a metal on a surface: a small cluster, flat against heaped", "metal": "Mn", "atoms": 2, "substrate": "bare wurtzite ZnO(10-10)", "series": ["Mn clusters on bare wurtzite ZnO(10-10), by the number of atoms", "Clusters of 2 atoms on bare wurtzite ZnO(10-10), by the metal", "Clusters of 2 Mn atoms, by the substrate"], "slab": "The slab was cut from the bulk crystal, with 4 bilayers, of which the lowest 2 are held. Its back is bare and relaxed. Its cell has 128 atoms.", "method": "Plane-wave PAW DFT, with a dipole correction, a 2×2 k-mesh shifted off Γ and 0.03 eV of Gaussian smearing, from which the energies are extrapolated to none. r²SCAN+rVV10 (cutoff 570 eV) chose the structures. PBEsol (510 eV) and rev-vdW-DF2 (510 eV) relaxed those again wherever they give a value, with no wider search. All are on r²SCAN+rVV10's lattice. HSE06+D3(BJ) (510 eV) gives single points on r²SCAN+rVV10's structures. In the DFT code each final energy had a search for lower electronic states with collinear spins, which doesn't try every magnetic order. There is no spin–orbit, zero-point or thermal term, and no vibrations were calculated. The free atom is in each method's lowest state, which needn't be the real atom's.", "search": "The learned potentials PET-MAD-S v1.6.0 and PET-OMat-S v1.0.0 (with D3) and a third one relaxed 350 random, grown and altered starts, and any that split or came within 4.3 Å of its periodic image was dropped. r²SCAN+rVV10 at 450 eV on a 1×1 k-mesh shifted off Γ began to relax 14 of their low structures, and went on with 4, of which 2 had the full settings. A potential also chose some of the relaxations' steps, but every structure here ends on DFT's own forces (at most 0.06 eV/Å, or 0.08 in the other relaxed methods).", "definitions": "A cluster is heaped if an atom sits on top of others, or stands over 1.2 Å above one and clearly further from the slab, so an upright one counts. Any other is called flat, and can be tilted, puckered or even three-dimensional. Either may be a saddle. One under which a bond of the slab has parted counts apart, as reacted. Reactions, alloying and defects weren't searched for. But for their difference, the energies are of the lower of flat and heaped, and a positive binding is a gain.", "known_errors": "This method missed our own marks against measurements. In r²SCAN+rVV10, dimers' binding on metals had a median error of 47% (0.09 eV; always guessing the measured median gives 34%), too strong in 6 of 14, with the right sign in 10 of 11 changes over 0.1 eV. Lone atoms' binding, nearly all on metals, had a median error of 26% (0.53 eV; always guessing the measured median gives 15%), too strong in 21 of 26, with the right sign in 48 of 62 changes over 0.1 eV. Whether the flat cluster of six is the lower gave the observed wetting in 50 of 59 pairs, and wrongly said 'wets' in 9 and 'does not wet' in 0, while guessing that metals alone are wetted gets 50. No nitride, silica or passivated face was among these. A search of twice the effort from another seed, on 25 random pairs of this sort, ended over 0.1 eV lower for 8 of 129 structures and as much higher for 1 (by at most 1.2 eV, or 11% of that one's binding against free atoms). It found 6 forms that the first hadn't, and missed 3. With a denser mesh (and a metal one layer thicker) or a wider sheet, the binding per atom of 12 clusters of four against free atoms moved by at most 0.09 eV (2%). Heaped less flat moved by at most 0.11 eV (10% of its mean size), but for one case whose new search missed the lowest heap, by 2.0 eV.", "doubts": ["Some of these results are doubtful; see the notes after them."], "energies_eV": {"binding per atom, against lone adatoms": {"r²SCAN+rVV10": 0.25, "PBEsol": 0.29, "rev-vdW-DF2": 0.17, "HSE06+D3(BJ)": 0.16}, "binding of the last atom, against a lone adatom": {"r²SCAN+rVV10": 0.5, "PBEsol": 0.58, "rev-vdW-DF2": 0.34, "HSE06+D3(BJ)": 0.32}, "binding per atom, against free atoms": {"r²SCAN+rVV10": 2.64, "PBEsol": 2.87, "rev-vdW-DF2": 2.57, "HSE06+D3(BJ)": 2.13}}, "agreement_on_the_sign": {"binding per atom, against lone adatoms": "all 4 methods agree"}, "forms_not_found": {"heaped": "Of the heaped structures that r²SCAN+rVV10 followed, 3 became flat."}, "structures_in_r²SCAN+rVV10": {"surface_cell_ang": [[12.9, 0.0], [0.0, 10.39]], "flat": {"shape": "a line", "raised_atoms": 0, "distances_between_neighbours_ang": [3.03], "each_atom's_nearest_in_the_slab_ang": ["O 2.05, O 2.05", "O 2.16, O 2.16, O 2.47"], "heights_over_the_clean_slab's_highest_atom_but_H_ang": [1.37, 1.13], "largest_move_of_a_slab_atom_but_H_ang": 0.48, "bader_charge_e": 1.8, "atoms'_Hirshfeld_moments_muB": [4.5, 4.5], "moment_of_the_cell_muB": 9.7, "work_function_eV": 3.48, "binding_within_the_cluster_lifted_off_and_frozen_eV": 0.32, "binding_of_that_frozen_cluster_to_the_slab_eV": 4.96, "distance_to_its_periodic_image_ang": 7.4, "atoms_from_its_middle_ang": ["Mn 0.00 1.51 0.12", "Mn 0.00 -1.51 -0.12"], "nearest_slab_atoms_ang": ["O -1.46 2.24 -1.13", "O 1.45 2.24 -1.13", "O 1.43 -2.74 -1.17", "O -1.43 -2.74 -1.17", "O 0.00 -0.36 -2.31", "Zn -1.66 0.21 -1.19", "Zn 1.66 0.21 -1.20", "Zn 0.00 -2.29 -2.54", "Zn 0.00 2.96 -2.26"]}}, "states_in_HSE06+D3(BJ)": {"flat": {"moment_of_the_cell_muB": 10.0, "highest_filled_and_lowest_empty_level_on_the_mesh_from_the_vacuum_eV": [-3.15, -2.99]}, "clean slab": {"band_edges_from_the_vacuum_on_a_2x2_mesh_through_Gamma_eV": [-6.7, -4.17]}}, "lone_adatom": {"binding_against_the_free_atom_eV": {"r²SCAN+rVV10": 2.39, "PBEsol": 2.58, "rev-vdW-DF2": 2.4, "HSE06+D3(BJ)": 1.96}, "in_r²SCAN+rVV10": {"each_atom's_nearest_in_the_slab_ang": ["O 2.03, O 2.04"], "heights_over_the_clean_slab's_highest_atom_but_H_ang": [1.45], "largest_move_of_a_slab_atom_but_H_ang": 0.35, "bader_charge_e": 0.74, "atoms'_Hirshfeld_moments_muB": [4.9], "moment_of_the_cell_muB": 5.0, "highest_filled_and_lowest_empty_level_on_the_mesh_from_the_vacuum_eV": [-4.61, -3.91]}}, "free_atom's_unpaired_electrons": {"r²SCAN+rVV10": 5.0, "PBEsol": 5.0, "rev-vdW-DF2": 5.0, "HSE06+D3(BJ)": 5.0}, "clean_slab_in_r²SCAN+rVV10": {"band_edges_from_the_vacuum_on_a_2x2_mesh_through_Gamma_eV": [-5.91, -4.65]}, "notes_on_the_results": {"doubts": ["The lone adatom is only metastable. A separate search found one that stretches or opens a bond of the surface, and is more strongly bound by 0.84 eV in r²SCAN+rVV10 (26% of its binding).", "The program questioned the state or energy of the flat cluster in HSE06+D3(BJ) (gap_may_close)."]}, "run_times": ["relaxations with a learned potential, and not DFT, 5 runs (129 to 130 atoms): 1 to 14 s each on one shared H100.", "search for a cluster's structures on the learned potential PET-MAD-S v1.6.0, 2 runs (129 to 130 atoms): 548 to 659 s each on 8 vCPUs (AMD EPYC).", "search for a cluster's structures on the learned potential PET-OMat-S v1.0.0, 2 runs (129 to 130 atoms): 210 to 736 s each on 8 vCPUs (AMD EPYC).", "r²SCAN+rVV10 points of a first look at a cluster, in the DFT code, 7 runs (129 to 130 atoms): 197 to 735 s each on 8 vCPUs (AMD EPYC, AMD EPYC 9755, Intel Xeon).", "r²SCAN+rVV10 points of a first look at a cluster (first steps chosen on PET-MAD-S v1.6.0, corrected to them), in the DFT code, 10 runs (129 to 130 atoms): 201 to 966 s each on 8 vCPUs (AMD EPYC, AMD EPYC 9755, Intel Xeon).", "r²SCAN+rVV10 points of a first look at a cluster (first steps chosen on PET-OMat-S v1.0.0, corrected to them), in the DFT code, 7 runs (129 to 130 atoms): 250 to 593 s each on 8 vCPUs (AMD EPYC, AMD EPYC 9755, Intel Xeon).", "r²SCAN+rVV10 points that relax a cluster, in the DFT code, 4 runs (129 to 130 atoms): 68 to 110 s each on 8 vCPUs (AMD EPYC, Intel Xeon).", "r²SCAN+rVV10 points that relax a cluster (first steps chosen on PET-OMat-S v1.0.0, corrected to them), in the DFT code (130 atoms): 736 s on 8 vCPUs (AMD EPYC).", "r²SCAN+rVV10 points that relax a cluster (first steps chosen on PET-MAD-S v1.6.0, corrected to them), in the DFT code, 3 runs (129 to 130 atoms): 175 to 1,468 s each on 8 vCPUs (AMD EPYC, Intel Xeon).", "r²SCAN+rVV10 points that relax a cluster, with the search for lower states (first steps chosen on PET-OMat-S v1.0.0, corrected to them), in the DFT code (130 atoms): 802 s on 16 vCPUs (AMD EPYC).", "r²SCAN+rVV10 points that relax a cluster, with the search for lower states, in the DFT code, 2 runs (130 atoms): 2,939 to 2,983 s each on 16 vCPUs (AMD EPYC, Intel Xeon).", "PBEsol points that relax a cluster, with the search for lower states (first steps chosen on PET-OMat-S v1.0.0, corrected to them), in the DFT code (130 atoms): 361 s on 16 vCPUs (AMD EPYC).", "rev-vdW-DF2 points that relax a cluster, with the search for lower states (first steps chosen on PET-OMat-S v1.0.0, corrected to them), in the DFT code (130 atoms): 493 s on 16 vCPUs (AMD EPYC).", "HSE06+D3(BJ) single point of a cluster on its slab, with the search for lower states, in the DFT code, 2 runs (129 to 130 atoms): 2,431 to 2,923 s each on 32 vCPUs (AMD EPYC, AMD EPYC 9755).", "r²SCAN+rVV10 single points of a cluster lifted off its slab, with the search for lower states, in the DFT code (2 atoms): 290 s on 8 vCPUs (AMD EPYC 9755).", "r²SCAN+rVV10 relaxation of a clean slab (128 atoms): 218 s on 16 vCPUs (AMD EPYC).", "test of whether clusters break a slab's bonds, on the learned potential PET-MAD-S v1.6.0 (132 atoms): 207 s on 4 vCPUs (AMD EPYC).", "test of whether clusters break a slab's bonds, on the learned potential PET-OMat-S v1.0.0 (132 atoms): 135 s on 4 vCPUs (AMD EPYC).", "drawing of a cluster's random starts, 14 runs (129 to 134 atoms): 2 to 4 s each on 4 vCPUs (AMD EPYC, Intel Xeon).", "r²SCAN+rVV10 points that relax a cluster, with the search for lower states (first steps chosen on PET-MAD-S v1.6.0, corrected to them), in the DFT code (129 atoms): 338 s on 16 vCPUs (AMD EPYC).", "PBEsol relaxation of a clean slab, 2 runs (128 atoms): 20 to 244 s each on 16 vCPUs (AMD EPYC).", "PBEsol points that relax a cluster, with the search for lower states (first steps chosen on PET-MAD-S v1.6.0, corrected to them), in the DFT code (129 atoms): 420 s on 16 vCPUs (AMD EPYC).", "rev-vdW-DF2 relaxation of a clean slab, 2 runs (128 atoms): 34 to 273 s each on 16 vCPUs (AMD EPYC).", "rev-vdW-DF2 points that relax a cluster, with the search for lower states (first steps chosen on PET-MAD-S v1.6.0, corrected to them), in the DFT code (129 atoms): 801 s on 16 vCPUs (Intel Xeon).", "r²SCAN+rVV10 single point of a clean slab, with the search for lower states, in the DFT code (128 atoms): 152 s on 16 vCPUs (AMD EPYC).", "r²SCAN+rVV10 states of a free atom in the DFT code (1 atoms): 38 s on 8 vCPUs (AMD EPYC).", "r²SCAN+rVV10 single point of a clean slab, for its band edges, in the DFT code (128 atoms): 11 s on one H200.", "PBEsol single point of a clean slab, with the search for lower states, in the DFT code (128 atoms): 90 s on 16 vCPUs (AMD EPYC).", "PBEsol states of a free atom in the DFT code (1 atoms): 24 s on 8 vCPUs (Intel Xeon).", "rev-vdW-DF2 single point of a clean slab, with the search for lower states, in the DFT code (128 atoms): 140 s on 16 vCPUs (AMD EPYC).", "rev-vdW-DF2 states of a free atom in the DFT code (1 atoms): 78 s on 8 vCPUs (Intel Xeon).", "HSE06+D3(BJ) single point of a clean slab, with the search for lower states, in the DFT code (128 atoms): 55 s on one H200.", "HSE06+D3(BJ) states of a free atom in the DFT code (1 atoms): 58 s on 8 vCPUs (Intel Xeon).", "HSE06+D3(BJ) single point of a clean slab, for its band edges, in the DFT code (128 atoms): 12 s on one H200."]}